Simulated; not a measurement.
{"subject": "Segregation of C to the Σ5 (001) twist boundary of Rh (fcc)", "series": ["Guests at the Σ5 (001) twist boundary of Rh (fcc), in which the guest changes", "C at the grain boundaries of Rh (fcc), in which the boundary changes", "C at the Σ5 (001) twist boundary of fcc metals, in which the host changes"], "method": "Plane-wave PAW r²SCAN, at a cutoff of 450 eV, with no spin–orbit coupling, zero-point energy or entropy. The periodic cell has 150 sites and one guest for every 0.72 nm² of the boundary, 8.5 Å from its images. Its size is fixed, and its second boundary, whose atoms are held, is 13.6 Å away. The learned potential PET-MAD proposed forms at the boundary from 88 starts. r²SCAN relaxed 11 of those forms, mostly the likeliest to be lowest. The perfect crystal, in a cell of 108 sites, was searched likewise. The starts had the guest both on sites and in holes, and an atom that it replaces goes to the perfect crystal. The boundary has more symmetry than the whole cell, so some of the forms that were relaxed may be near copies. Only the lowest of any that match is listed. A guest beside a vacancy wasn't tried, and a large one may lie lower there. Relaxations ran to 0.015 eV/Å, looser than the program's default, on 5 k-points with a Gaussian smearing of 0.25 eV. Each energy is a single point on 27 k-points, at a smearing of 0.15 eV, with a search for lower electronic states, extrapolated to no smearing. In those the program solves a few k-points and interpolates to the rest, which isn't its default, and the search's trials take a coarser mesh. The other cells' meshes are about as dense. The other methods are such single points on r²SCAN's lowest structures, scaled to their own volume of Rh: PBEsol (390 eV, lengths × 0.9943) and RPBE (390 eV, lengths × 1.0142). Neighbours are an element's atoms up to 1.25 times as far as its nearest. A segregation energy is a form's energy less that of the guest's lowest form in the perfect crystal, so a negative one means that the boundary binds it. Whether the guest would dissolve or precipitate isn't tested.", "known_errors": "In our tests on 14 cases in metals, twice the area moved the lowest segregation energy by 0.04 eV on average (6% of the mean size, and at most 0.20 eV), and the change in the work of separation by 0.05 eV on average (5% of the mean size, and at most 0.39 eV). Harder searches on other potentials found a form over 0.05 eV lower, in the bulk or at the boundary, in none of 40 random cases, and on the faces in 1 of 40.", "lab_check": "This sort missed its lab check, of segregation energies in metals. Differences between guests' enthalpies in one metal were off by 0.43 eV, or 139% of their measured size. The median of three of our higher-energy boundaries stood for a polycrystal. Ours is the lowest site's energy at 0 K, while a measurement is made hot, and averages over many sites.", "clean_boundary": {"method": "r²SCAN", "crystal": "fcc", "sigma": 5, "disorientation_deg": 36.87, "energy_J_m2": 1.203, "excess_volume_A": 0.25, "work_of_separation_J_m2": 4.09, "roomiest_hole_radius_A": 2.0, "roomiest_hole_radius_in_the_bulk_A": 1.9, "repeat_in_coincidence_cells": 1, "found_by": "A search of 1,241 trials on interatomic potentials, ranked by the learned PET-MAD, varied the grains' slide, the boundary's number of atoms and its repeat, at the crystal's composition. r²SCAN relaxed the lowest candidates, and this is the lowest of those that ended soundly, or the simplest that ties with it. Another form lies within 3% of its energy."}, "in_the_perfect_crystal": [{"form": "interstitial", "r²SCAN": {"nearest_site_of_the_clean_cell_A": 1.9, "guest_to_neighbours_A": {"Rh": [2.0, 2.0, 2.0, 2.0, 2.0, 2.0]}, "guest_Voronoi_volume_A3": 8.0, "largest_move_of_the_host_A": 0.1, "guest_Bader_charge_e": -0.59}}, {"form": "off its site, with one Rh site left empty 1.9 Å away", "r²SCAN": {"site_without_the_guest": {"neighbours": "12 Rh at a mean 2.69 Å", "Voronoi_volume_A3": 13.7}, "guest_off_that_site_A": 1.86, "guest_to_neighbours_A": {"Rh": [1.96, 1.96, 1.96, 1.96, 2.0]}, "guest_Voronoi_volume_A3": 10.8, "largest_move_of_the_host_A": 0.08, "guest_Bader_charge_e": -0.52, "above_the_lowest_eV": 1.32}}], "at_the_boundary": [{"form": "interstitial, 0.6 Å from the plane", "r²SCAN": {"nearest_site_of_the_clean_cell_A": 1.9, "guest_to_neighbours_A": {"Rh": [1.98, 2.02, 2.03, 2.03, 2.06, 2.46]}, "guest_Voronoi_volume_A3": 9.0, "largest_move_of_the_host_A": 0.1, "guest_Bader_charge_e": -0.57, "segregation_energy_eV": -0.58}}, {"form": "interstitial, 0.6 Å from the plane", "r²SCAN": {"nearest_site_of_the_clean_cell_A": 1.9, "guest_to_neighbours_A": {"Rh": [1.98, 2.02, 2.03, 2.04, 2.06]}, "guest_Voronoi_volume_A3": 9.0, "largest_move_of_the_host_A": 0.09, "guest_Bader_charge_e": -0.57, "segregation_energy_eV": -0.58}}], "lowest_form": {"segregation_energy_eV": {"r²SCAN": -0.58, "PBEsol": -0.63, "RPBE": -0.46}, "agreement": "The methods agree on the sign. In r²SCAN, PBEsol and RPBE the boundary binds the guest. They span 0.17 eV, or 27% of the largest."}, "cohesion": {"method": "The cell is parted at the weakest cut that was found for the clean boundary (others may be as weak) by 13 Å of vacuum, with a dipole correction, and relaxed. The change in the work of separation is the guest's energy on the faces less that in its lowest form at the boundary (Rice and Wang's measure), so a positive one strengthens it and a negative one embrittles it. This is ideal brittle parting, with no plasticity, and it matters only as far as the guest gathers there. r²SCAN relaxed 1 of the potential's forms on the faces.", "lab_check": "This sort passed its lab check, of the sign of a guest's effect on cohesion in metals. Most of those measurements are loose, and the size of the change is unchecked.", "with_the_guest_in_its_lowest_form_on_or_just_under_either_face": {"form": "added, 0.3 Å beyond the outermost plane of a face", "r²SCAN": {"guest_to_neighbours_A": {"Rh": [1.98, 1.98, 1.99, 1.99, 2.11]}, "largest_move_of_the_host_A": 0.14, "guest_Bader_charge_e": -0.58, "change_in_work_function_eV": 0.09, "segregation_energy_eV": -1.61}, "change_in_work_of_separation_eV_per_guest": {"r²SCAN": -1.03, "PBEsol": -0.97, "RPBE": -0.93}, "at_this_coverage": {"r²SCAN": {"J_m2": -0.23, "percent_of_the_clean_work": -5.6}}, "agreement": "The methods agree on the sign. In r²SCAN, PBEsol and RPBE it lowers the work of separation of the boundary. They span 0.10 eV, or 10% of the largest."}, "with_the_guest_left_where_that_cut_finds_it": "the same form"}, "structure": {"about": "The lowest form at the boundary, relaxed in r²SCAN, in Å, from the guest outwards. The boundary is normal to z.", "cell": [[6.009, 6.009, 0.0], [-6.009, 6.009, 0.0], [-1.795, 2.99, 29.013]], "atoms": "C 0.00 0.00 0.00; Rh -0.56 1.88 0.30; Rh -1.03 0.02 -1.74; Rh 0.67 -1.83 0.55; Rh -1.83 -0.66 0.58; Rh 1.91 0.57 0.54; Rh 0.05 -0.01 2.46; Rh 1.31 1.26 -1.79; Rh 0.08 -2.43 -1.78; Rh 2.52 -1.21 -1.51; Rh -2.36 1.20 2.43; Rh 1.26 2.39 2.42; Rh -1.15 -2.46 2.43; Rh 2.48 -1.23 2.44; Rh 0.72 -0.60 -3.59; Rh -2.32 2.41 -1.75; Rh -3.52 -1.19 -1.49; Rh 0.06 3.61 -1.74; Rh -0.52 1.81 -3.61; Rh -4.14 0.58 0.59; Rh -2.98 2.99 0.57; Rh -0.54 -4.22 0.32; Rh 3.04 2.98 0.58; Rh 0.70 4.22 0.58; Rh -1.73 -1.78 -3.56; Rh 4.26 -0.66 0.57; Rh -1.13 3.57 2.40; Rh -3.55 -1.22 2.46; Rh 1.25 -3.64 2.42; Rh 3.68 1.17 2.41; Rh -2.29 -3.61 -1.74; Rh -2.94 0.60 -3.57; Rh -1.73 -0.62 4.32; Rh -0.54 1.78 4.32; Rh 0.66 -1.83 4.31; Rh 1.86 0.59 4.31; Rh 3.10 0.60 -3.57; Rh 1.90 -2.99 -3.57; Rh 1.90 3.04 -3.56; Rh 4.91 0.03 -1.73; Rh 1.28 -4.78 -1.73; Rh -0.51 -4.20 -3.60; Rh -1.12 0.00 -5.48; Rh 1.29 1.21 -5.47; Rh 4.28 -1.78 -3.57; Rh 0.08 -2.39 -5.47; Rh -2.94 2.98 4.32; Rh -4.15 0.58 4.33; Rh 0.64 4.18 4.32; Rh -0.53 -4.23 4.32; Rh 3.07 2.97 4.32; Rh 4.27 -0.62 4.31; Rh 2.49 -1.19 -5.48; Rh 0.07 -0.02 6.22; Rh -5.31 -0.59 -3.56; Rh -2.33 2.41 -5.47; Rh 0.05 6.00 2.40; Rh 0.09 3.62 -5.47; Rh -3.52 -1.19 -5.47; Rh -2.34 1.18 6.22; Rh -1.14 -2.42 6.22; Rh 1.27 2.39 6.21; Rh 2.47 -1.22 6.22; Rh -2.33 -3.59 -5.47; Rh -3.54 -1.22 6.21; Rh -1.14 3.59 6.21; Rh 1.26 -3.62 6.21; Rh 3.67 1.18 6.21; Rh 4.89 0.00 -5.48; Rh 1.28 -4.80 -5.49; Rh 0.68 -0.59 -7.37; Rh -0.51 1.81 -7.37; Rh -1.73 -1.80 -7.37; Rh -2.92 0.61 -7.37; Rh 3.09 0.61 -7.37; Rh 1.88 -3.00 -7.37; Rh 1.88 3.01 -7.37; Rh -1.73 -0.62 8.11; Rh -0.54 1.79 8.11; Rh 0.68 -1.82 8.11; Rh 1.87 0.59 8.11; Rh -0.51 -4.20 -7.37; Rh 0.07 5.99 6.22; Rh 4.28 -1.80 -7.37; Rh -5.33 -0.60 -7.38; Rh -4.14 0.59 8.11; Rh -2.94 2.99 8.11; Rh 0.67 4.19 8.11; Rh -0.54 -4.22 8.11; Rh 3.07 2.99 8.11; Rh -1.12 0.00 -9.27; Rh 1.28 1.20 -9.27; Rh 0.07 -2.40 -9.27; Rh 2.48 -1.19 -9.26; Rh -1.74 5.39 8.11; Rh 0.07 3.61 -9.27; Rh -3.52 -1.19 -9.26; Rh 0.07 -0.01 10.00; Rh -2.32 -3.60 -9.27; Rh -2.33 1.18 10.00; Rh -1.12 -2.42 10.01; Rh 1.26 2.39 10.01; Rh 2.47 -1.21 10.01; Rh 4.89 0.00 -9.27; Rh 1.28 -4.81 -9.27; Rh 3.69 -3.60 -9.27; Rh -3.54 -1.21 10.01; Rh -1.12 3.59 10.01; Rh 3.68 1.18 10.01; Rh 0.66 -0.60 -11.18; Rh -4.75 2.39 10.01; Rh -0.53 1.79 -11.18; Rh -1.72 -1.79 -11.18; Rh -2.92 0.60 -11.18; Rh 3.09 0.60 -11.18; Rh 0.07 6.00 10.00; Rh 1.88 -3.00 -11.14; Rh 1.88 3.01 -11.14; Rh -0.53 -4.22 -11.18; Rh -1.72 -0.61 11.92; Rh -0.52 1.78 11.92; Rh 0.67 -1.80 11.92; Rh 1.86 0.59 11.92; Rh 4.29 -1.79 -11.18; Rh -2.93 2.99 11.88; Rh 3.08 2.99 11.88; Rh -4.15 0.59 11.92; Rh 0.67 4.21 11.92; Rh -0.52 -4.23 11.92; Rh 0.66 -6.61 -11.18; Rh 1.30 1.22 -12.99; Rh -1.72 5.40 11.91; Rh 0.09 -2.43 -12.99; Rh 2.45 -1.22 -12.99; Rh -1.13 0.00 -13.24; Rh 0.09 3.58 -12.99; Rh -3.55 -1.22 -12.99; Rh -2.35 -3.59 -12.99; Rh 1.30 -4.79 -12.99; Rh 3.66 -3.59 -12.99; Rh 0.08 -0.01 13.98; Rh -2.35 1.21 13.73; Rh -1.14 -2.43 13.73; Rh 1.29 2.42 13.73; Rh 2.50 -1.23 13.73; Rh 4.88 0.00 -13.24; Rh -3.51 -1.23 13.73; Rh -1.14 3.58 13.73; Rh 3.66 1.21 13.73; Rh -4.72 2.42 13.73; Rh 0.08 6.00 13.98"}, "run_times": ["relaxations with the learned potential PET-MAD, which propose the guest's sites, 3 runs (108 to 150 atoms): 63 to 303 s each on 16 vCPUs (AMD EPYC, Intel Xeon).", "r²SCAN relaxation, 6 runs (108 to 150 atoms): 100 to 517 s each on 8 vCPUs (AMD EPYC).", "r²SCAN single point, with a search for lower electronic states, in the DFT code, 5 runs (108 to 151 atoms): 33 to 117 s each on one H200.", "PBEsol stresses of the perfect crystal, for its lattice, in the DFT code (1 atoms): 6 s on 16 vCPUs (AMD EPYC).", "PBEsol single point, with a search for lower electronic states, in the DFT code (109 atoms): 24 s on one H100.", "PBEsol single point, with a search for lower electronic states, in the DFT code, 5 runs (108 to 151 atoms): 22 to 50 s each on one H200.", "RPBE stresses of the perfect crystal, for its lattice, in the DFT code (1 atoms): 5 s on 16 vCPUs (AMD EPYC).", "RPBE single point, with a search for lower electronic states, in the DFT code, 6 runs (108 to 151 atoms): 19 to 40 s each on one H200.", "r²SCAN relaxation, 10 runs (151 atoms): 195 to 449 s each on 16 vCPUs (AMD EPYC, Intel Xeon).", "r²SCAN single point, with a search for lower electronic states, in the DFT code, 7 runs (150 to 151 atoms): 1,411 to 2,001 s each on 16 vCPUs (AMD EPYC, Intel Xeon).", "r²SCAN relaxation, 3 runs (150 to 151 atoms): 19 to 25 s each on one H200."]}